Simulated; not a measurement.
{"formula": "Ca3PN", "space_group": "Pnma", "property": "phonon spectrum", "method": {"name": "harmonic phonons by finite displacements in r²SCAN", "program": "The DFT code for the forces and phonopy 4.13 for the interpolation, with our own scripts for the force constants and sums", "known_error": "In our tests of r²SCAN on insulators without moments, the highest optical frequency at Γ, without any longitudinal shift, was typically 1.3% from the measured one (91 crystals) and the entropy at 298 K 1.2% (62), with nine in ten within about 6 and 4%, but one soft polar mode was 30% too low."}, "notes": ["The force constants are from frozen waves at 8 distinct wavevectors, on a superlattice that is at least 13 Å across.", "The LO–TO splitting is from Born charges and ε∞ found by perturbation theory with r²SCAN.", "The optical frequencies at Γ are without the shift of the longitudinal modes.", "The sums over the modes are given whether or not the crystal survives to each temperature, and leave out anharmonicity and thermal expansion.", "An instability between the calculated wavevectors could be missed, as could a weak one to a uniform strain.", "The Debye temperature is that of a Debye spectrum with the same mean frequency, and can lie far from the usual one, which rests on the sound waves.", "The dispersion's lines are in the reciprocal axes of the conventional cell, and run from Γ up to the wave that doubles the primitive cell. A point with * is interpolated, which is least sure for the lowest branches, and can make a real mode imaginary. At ζ = 0 the longitudinal modes have their shift for that direction.", "Wavevectors q are in the reciprocal axes of the conventional cell.", "The remaining notes are on the crystal's structure and ground state.", "The gap in r²SCAN is typically 20 to 30% too narrow, by our tests."], "structure": {"cell": {"a": 6.701, "b": 9.403, "c": 6.616}, "sites": [["Ca", "4c", 0.0183, 0.25, 0.0653], ["Ca", "8d", 0.2089, 0.0345, 0.7087], ["P", "4c", 0.4628, 0.25, 0.9929], ["N", "4a", 0, 0, 0]], "relaxed_in": "r²SCAN", "starting_structure": "a guess, made by putting other elements into another crystal's structure, and relaxing or resizing it with learned potentials"}, "values": {"has_imaginary_modes": false, "highest_frequency_cm-1": 505, "optical_frequencies_at_gamma_cm-1": [74, 84, 91, 91, 96, 100, 120, 121, 122, 140, 142, 142, 143, 144, 147, 163, 177, 179, 182, 183, 191, 191, 194, 203, 205, 205, 207, 214, 215, 221, 222, 228, 231, 231, 232, 237, 246, 254, 262, 263, 270, 273, 305, 330, 344, 345, 346, 349, 355, 368, 368, 432, 435, 441, 442, 456, 503], "highest_longitudinal_frequency_at_gamma_cm-1": 505, "frequencies_at_zone_boundary_cm-1": {"q = (0, 1/2, 1/2)": [57, 57, 81, 81, 84, 84, 97, 97, 108, 108, 114, 114, 148, 148, 155, 155, 165, 165, 169, 169, 172, 172, 173, 173, 193, 193, 204, 204, 208, 208, 215, 215, 231, 231, 234, 234, 235, 235, 247, 247, 251, 251, 254, 254, 308, 308, 310, 310, 390, 390, 393, 393, 405, 405, 409, 409, 450, 450, 452, 452], "q = (1/2, 0, 1/2)": [61, 61, 63, 63, 93, 93, 113, 113, 125, 125, 126, 126, 143, 143, 146, 146, 149, 149, 158, 158, 182, 182, 194, 194, 195, 195, 203, 203, 205, 205, 211, 211, 212, 212, 230, 230, 238, 238, 254, 254, 255, 255, 269, 269, 303, 303, 336, 336, 348, 348, 349, 349, 369, 369, 435, 435, 448, 448, 492, 492], "q = (0, 1/2, 0)": [68, 68, 72, 72, 87, 87, 96, 96, 98, 98, 118, 118, 129, 129, 136, 136, 145, 145, 175, 175, 178, 178, 192, 192, 203, 203, 208, 208, 214, 214, 217, 217, 221, 221, 222, 222, 242, 242, 253, 253, 258, 258, 263, 263, 283, 283, 331, 331, 348, 348, 349, 349, 422, 422, 435, 435, 439, 439, 496, 496], "q = (0, 0, 1/2)": [70, 70, 84, 84, 93, 93, 97, 97, 105, 105, 116, 116, 131, 131, 132, 132, 156, 156, 167, 167, 177, 177, 189, 189, 199, 199, 201, 201, 206, 206, 223, 223, 227, 227, 228, 228, 235, 235, 254, 254, 255, 255, 258, 258, 297, 297, 318, 318, 366, 366, 390, 390, 396, 396, 415, 415, 454, 454, 466, 466], "q = (1/2, 1/2, 0)": [70, 70, 70, 70, 88, 88, 88, 88, 112, 112, 112, 112, 158, 158, 158, 158, 168, 168, 168, 168, 179, 179, 179, 179, 198, 198, 198, 198, 218, 218, 218, 218, 231, 231, 231, 231, 242, 242, 242, 242, 246, 246, 246, 246, 305, 305, 305, 305, 396, 396, 396, 396, 402, 402, 402, 402, 452, 452, 452, 452], "q = (1/2, 0, 0)": [74, 74, 87, 87, 93, 93, 98, 98, 100, 100, 120, 120, 124, 124, 137, 137, 165, 165, 176, 176, 182, 182, 195, 195, 199, 199, 202, 202, 204, 204, 225, 225, 228, 228, 234, 234, 236, 236, 248, 248, 249, 249, 256, 256, 292, 292, 316, 316, 364, 364, 395, 395, 399, 399, 414, 414, 449, 449, 469, 469], "q = (1/2, 1/2, 1/2)": [78, 78, 78, 78, 89, 89, 89, 89, 124, 124, 124, 124, 136, 136, 136, 136, 160, 160, 160, 160, 183, 183, 183, 183, 197, 197, 197, 197, 224, 224, 224, 224, 230, 230, 230, 230, 243, 243, 243, 243, 253, 253, 253, 253, 312, 312, 312, 312, 350, 350, 350, 350, 418, 418, 418, 418, 461, 461, 461, 461]}, "dispersion_cm-1": {"(ζ, 0, 0)": {"ζ = 0": [0, 0, 0, 74, 84, 91, 91, 96, 100, 120, 121, 125, 140, 142, 142, 143, 144, 160, 163, 179, 180, 182, 183, 191, 194, 203, 205, 205, 207, 214, 215, 215, 221, 221, 228, 231, 231, 232, 246, 246, 254, 263, 264, 270, 273, 305, 330, 344, 345, 349, 355, 368, 368, 430, 432, 441, 442, 456, 469, 505], "ζ = 1/4*": [49, 54, 65, 76, 83, 91, 94, 105, 117, 117, 120, 123, 131, 131, 132, 133, 141, 152, 169, 176, 184, 189, 190, 192, 195, 200, 205, 209, 215, 216, 217, 218, 223, 223, 230, 231, 233, 236, 246, 248, 253, 259, 260, 264, 270, 297, 317, 342, 359, 361, 361, 370, 384, 422, 430, 433, 439, 457, 463, 490], "ζ = 1/2": [74, 74, 87, 87, 93, 93, 98, 98, 100, 100, 120, 120, 124, 124, 137, 137, 165, 165, 176, 176, 182, 182, 195, 195, 199, 199, 202, 202, 204, 204, 225, 225, 228, 228, 234, 234, 236, 236, 248, 248, 249, 249, 256, 256, 292, 292, 316, 316, 364, 364, 395, 395, 399, 399, 414, 414, 449, 449, 469, 469]}, "(0, ζ, 0)": {"ζ = 0": [0, 0, 0, 74, 84, 91, 91, 96, 107, 120, 121, 122, 140, 142, 142, 143, 144, 147, 163, 177, 179, 183, 191, 191, 194, 203, 205, 205, 207, 214, 215, 221, 221, 228, 228, 231, 231, 232, 237, 248, 254, 262, 267, 270, 273, 305, 330, 344, 346, 349, 351, 355, 368, 432, 432, 435, 441, 456, 488, 503], "ζ = 1/4*": [37, 39, 62, 77, 84, 88, 90, 94, 100, 114, 114, 127, 128, 133, 138, 141, 152, 154, 166, 173, 178, 182, 190, 194, 194, 203, 204, 209, 210, 213, 218, 219, 221, 223, 226, 227, 235, 239, 240, 253, 257, 261, 267, 268, 270, 298, 324, 342, 347, 349, 350, 350, 389, 433, 433, 435, 440, 449, 490, 501], "ζ = 1/2": [68, 68, 72, 72, 87, 87, 96, 96, 98, 98, 118, 118, 129, 129, 136, 136, 145, 145, 175, 175, 178, 178, 192, 192, 203, 203, 208, 208, 214, 214, 217, 217, 221, 221, 222, 222, 242, 242, 253, 253, 258, 258, 263, 263, 283, 283, 331, 331, 348, 348, 349, 349, 422, 422, 435, 435, 439, 439, 496, 496]}, "(0, 0, ζ)": {"ζ = 0": [0, 0, 0, 74, 84, 91, 91, 96, 100, 121, 122, 126, 142, 142, 143, 144, 146, 147, 165, 177, 179, 182, 183, 191, 194, 203, 205, 205, 207, 211, 214, 215, 221, 221, 228, 231, 232, 237, 246, 248, 254, 262, 263, 273, 273, 305, 330, 345, 346, 349, 355, 368, 368, 419, 435, 441, 442, 452, 479, 503], "ζ = 1/4*": [49, 52, 69, 83, 89, 91, 92, 100, 106, 114, 122, 123, 123, 126, 128, 140, 142, 152, 162, 172, 179, 184, 186, 190, 196, 201, 207, 210, 211, 214, 214, 218, 222, 226, 230, 231, 234, 240, 243, 252, 257, 257, 262, 263, 278, 299, 319, 342, 357, 361, 367, 373, 378, 412, 430, 434, 444, 449, 475, 486], "ζ = 1/2": [70, 70, 84, 84, 93, 93, 97, 97, 105, 105, 116, 116, 131, 131, 132, 132, 156, 156, 167, 167, 177, 177, 189, 189, 199, 199, 201, 201, 206, 206, 223, 223, 227, 227, 228, 228, 235, 235, 254, 254, 255, 255, 258, 258, 297, 297, 318, 318, 366, 366, 390, 390, 396, 396, 415, 415, 454, 454, 466, 466]}}, "density_of_states": {"bin_width_cm-1": 40, "percent_of_modes": [0, 5, 13, 12, 13, 20, 11, 5, 4, 6, 5, 6, 1]}, "mean_frequency_cm-1": 230, "mean_frequency_by_element_cm-1": {"Ca": 189, "P": 190, "N": 393}, "debye_temperature_of_the_mean_frequency_K": 442, "widest_gap_cm-1": 0, "zero_point_energy_meV_per_atom": 42.8, "vibrational_free_energy_meV_per_atom": {"50 K": 43, "100 K": 40, "200 K": 26, "298 K": 3, "600 K": -110, "1000 K": -317}, "vibrational_entropy_J_per_K_mol_atoms": {"50 K": 1.9, "100 K": 7.5, "200 K": 18.6, "298 K": 27.0, "600 K": 43.3, "1000 K": 55.8}, "isochoric_heat_capacity_J_per_K_mol_atoms": {"50 K": 4.5, "100 K": 12.1, "200 K": 19.6, "298 K": 22.2, "600 K": 24.2, "1000 K": 24.7}, "isochoric_specific_heat_at_298_K_J_per_g_K": 0.671, "mean_on_site_force_constant_N_per_m": {"Ca": 100, "P": 73, "N": 132}, "rms_displacement_along_one_axis_at_298_K_Å": {"Ca": 0.101, "P": 0.104, "N": 0.081}, "rms_displacement_along_one_axis_at_0_K_Å": {"Ca": 0.053, "P": 0.057, "N": 0.058}, "rms_displacement_by_axis_at_298_K_Å": {"Ca": {"a": 0.102, "b": 0.1, "c": 0.101}, "P": {"a": 0.106, "b": 0.1, "c": 0.105}, "N": {"a": 0.082, "b": 0.08, "c": 0.083}}}, "ground_state": {"method": "r²SCAN", "program": "dft", "energy_above_hull_meV_per_atom": 0, "magnetic_order": "none"}, "notes_on_the_results": {"notes": ["The zone's boundary is listed only where a wave doubles the cell. The softest mode there has 81% of its kinetic energy on Ca and 17% on P. Ca moves furthest.", "The spectrum has no gap wider than 6 cm⁻¹."]}, "run_times": {"this_property": ["r²SCAN single point (20 atoms, 64 k-points): 23 s on 4 vCPUs (AMD EPYC).", "r²SCAN single point, 80 runs: from 12 s (20 atoms, 64 k-points) to 50 s (40 atoms, 32 k-points) on 16 vCPUs (AMD EPYC), summing to 36 min.", "r²SCAN DFPT permittivity and Born charges with their ground state (20 atoms, 36 k-points, further k-points of its own for the field's response): 40 s on 16 vCPUs (AMD EPYC).", "phonopy, phonon spectrum and thermal properties from given force constants (20 atoms): 4 s on 4 vCPUs (AMD EPYC).", "phonopy, phonon density of states from given force constants (20 atoms): 2 s on 4 vCPUs (AMD EPYC).", "phonopy, phonon dispersion from given force constants (20 atoms): 2 s on 4 vCPUs (AMD EPYC).", "Together these used 9.9 vCPU-hours."]}}